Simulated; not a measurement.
{"material": "Fm-3m DyH₂(110) on F-43m ScPdSb(110)", "family": "metals on semiconductors and insulators", "design": {"substrate": "ScPdSb", "film": "DyH2", "fit": 1}, "method": "One abrupt interface between two stoichiometric slabs in vacuum, at 0 K, with the film strained to the substrate. Indices are on the axes of each space group's standard setting. Each crystal was relaxed beforehand in r²SCAN+rVV10 in VASP. The learned potential PET-MAD ranked its faces and endings, and with D3 chose the arrangement, and but for magnetic metals and some other magnets set the film's thinning and inner displacements and each slab's far face, which DFT holds as they are. r²SCAN+rVV10 in our DFT code (PAW, 480 eV, dipole correction) relaxed up to 6 Å on each side of the interface, and the same atoms of each slab alone, for up to three pairs of endings. The values are those of the pair with the highest work of separation less the cost of its two cuts, which is the potential's less what the bare slabs gain in DFT. Band edges are those of the unstrained bulk crystals in HSE06, plus any spin–orbit shift from r²SCAN in VASP, lined up by the atoms' potentials in each slab's middle, and followed to the interface along any field there.", "check_against_measurements": {"summary": "The barriers were compared with published measurements on 249 pairs, whatever face was measured and with a pair's two barriers related by its measured gap, and were 0.45 eV off for electrons and 0.53 for holes (root mean square), with the largest misses on wide gaps. Their differences between two substrates under one metal beat predicting none, though for electrons only narrowly without the gaps of over 5 eV, but those between two metals on one substrate didn't: they were 0.44 eV off against 0.38, though 70% of those measured at 0.2 eV or more had the right sign. The works were compared with those of 62 pairs, mostly from liquid drops on ceramics or glass and then raised by 28% (the median by which the solid metals' calculated surface energies exceed their liquids' measured surface tensions), and were 0.76 J/m² too high on average, most of all on nitrides, SiC and diamond, and their differences were worse than predicting none (1.04 against 0.54 J/m²). The dipole is unchecked. Where two metals' barriers were calculated to differ by 0.65 eV or more, the measured difference was typically a third of that, so a ranking of metals is the calculation's, and may not hold in real contacts. The 25 electron barriers that were calculated at 0.6 eV or less, with 1.5 eV or more for holes, were 0.5 eV too low on average. About a fifth of the library was added after this comparison: most of its magnets, ordered alloys and semimetals, every crystal of over 24 atoms, and those with Pr, Nd or a noble gas. Eleven electron barriers with those metals, seven of them Cr's, were then 0.77 eV off, or 0.43 without Cr on BN, which was 2.2 eV too low. Three more were stopped unfinished.", "properties": {"electron barrier": {"bar": "missed, with an error in a change of substrate of 0.63 eV, against a bar of 0.40 and 1.31 for predicting no change", "least_change_taken_as_resolved": "0.65 eV"}, "hole barrier": {"bar": "missed, with an error in a change of substrate of 0.80 eV, against a bar of 0.40 and 1.71 for predicting no change", "least_change_taken_as_resolved": "0.8 eV"}}, "failed": {"a barrier's change between two metals on one substrate": "an error of 0.44 eV, against a bar of 0.40 and 0.38 for predicting no change", "work of separation": "an error in a change of 1.04 J/m², against a bar of 0.45 and 0.54 for predicting no change"}}, "known_limit": "Against measurements of liquid metals on crystals with a gap, this method's works of separation did worse than predicting no change. They are those of ideal, clean faces, and can be many times the measured ones, above all on diamond, SiC and nitrides. Where our DFT code holds a lanthanide's 4f shell in the core, it uses pslibrary's PAW files with an added f projector. That projector was set by agreement with VASP, so a repeat in VASP isn't wholly independent. Our DFT code often warns that a k-mesh, which is shifted off Γ, lacks the crystal's symmetry. For 107 bulk crystals with that warning, the HSE06 gaps were within 0.1 eV of VASP's. Its effect on the slabs is untested.", "warnings": ["The 4f electrons of Dy are held in the core, as for a trivalent atom, by pslibrary's PAW files with an added f projector that was set by agreement with VASP.", "Nothing tests how far the two crystals would react in time, or whether this interface could be grown. Other faces, endings or oxygen contents can give very different values."], "caution": "Some of these results are doubtful; see the notes after them.", "substrate": {"formula": "ScPdSb", "space_group": "F-43m", "lattice_lengths_A": [6.328, 6.328, 6.328], "face": "(110)", "cells_in_the_ending": 1, "outer_planes_before_relaxing": "ScPdSb, ScPdSb at 2.2 Å", "on_the_relaxed_bare_face": "each element's outermost atom lies at a depth of 0.0 Å for Sb, 0.3 Å for Sc and 0.3 Å for Pd", "hse06_gap_eV": 0.4, "r2scan_rvv10_gap_without_spin_orbit_coupling_eV": 0.33, "spin_orbit_coupling_included": true, "bare_ionisation_energy_eV": 3.99, "bare_electron_affinity_eV": 3.59}, "film": {"formula": "DyH2", "space_group": "Fm-3m", "lattice_lengths_A": [5.168, 5.168, 5.168], "face": "(110)", "cells_in_the_ending": 1, "outer_planes_before_relaxing": "DyH₂, DyH₂ at 1.8 Å", "on_the_relaxed_bare_face": "each element's outermost atom lies at a depth of 0.0 Å for H and 0.3 Å for Dy", "note": "The lattice lengths are the unstrained crystal's, and the bare levels the strained film's.", "bare_work_function_eV": 1.79}, "fit": "3 cells of DyH₂(110) on 2 of ScPdSb(110), with [1-1-2] along [001], in 56.6 Å² and 123 atoms; the film is strained by +0.0% and +0.0% in the plane and +0.1% along its normal", "values": {"electron_barrier_eV": 0.44, "hole_barrier_eV": -0.04, "work_of_separation_J_per_m2": 1.51, "shortest_distance_across_A": 2.2, "interface_dipole_eV": -2.24}, "standard_errors": {"electron_barrier_eV": 0.2, "hole_barrier_eV": 0.2, "interface_dipole_eV": 0.2}, "definitions": {"electron_barrier_eV": "The substrate's conduction edge less the Fermi level.", "hole_barrier_eV": "The Fermi level less the substrate's valence edge.", "work_of_separation_J_per_m2": "The energy to part the interface into two relaxed slabs, with the film still strained.", "shortest_distance_across_A": "The shortest distance between an atom of the substrate and one of the film.", "interface_dipole_eV": "How far joining raises the film's levels against the substrate's, from where a common vacuum level puts them.", "standard_errors": "Rough allowances for tied endings, a field in a slab, charge in r²SCAN's bands or a semimetal's gap on the k-mesh. They aren't statistical, and leave out the method's own error."}, "search": ["the learned potential PET-MAD, with D3's dispersion, relaxed 32 placings, and has a work of separation of 1.78 J/m² for this one", "ScPdSb ends, before relaxing and in one cell of its face, in ScPdSb, ScPdSb at 2.2 Å", "DyH₂ ends, before relaxing and in one cell of its face, in DyH₂, DyH₂ at 1.8 Å", "the potential has no spin, and was given Y in place of Dy"], "other_endings": [], "bonding": "shortest distance across 2.20 Å (H–Sc, the film's atom first); contacts within 1.17 times their covalent radii and 0.7 Å of both atoms' shortest: H–Sc 3.5 per nm² at 2.20–2.23 Å, Dy–Sb 3.5 per nm² at 2.95–3.02 Å, Dy–Pd 3.5 per nm² at 3.04–3.10 Å", "structure": {"cell_A": [[0.0, 6.328, 0.0], [-8.949, 0.0, 0.0], [0.0, 0.0, 48.0]], "symbols": "Sc Pd Sb Sc Pd Sb Sc Pd Sb Sc Pd Sb Sc Pd Sb Sc Pd Sb Sc Pd Sb Sc Pd Sb Sc Pd Sb Sc Pd Sb Sc Pd Sb Sc Pd Sb Sc Pd Sb Sc Pd Sb Sc Pd Sb Sc Pd Sb Sc Pd Sb Sc Pd Sb Sc Pd Sb Sc Pd Sb Dy H H Dy H H Dy H H Dy H H Dy H H Dy H H Dy H H Dy H H Dy H H Dy H H Dy H H Dy H H Dy H H Dy H H Dy H H Dy H H Dy H H Dy H H Dy H H Dy H H Dy H H", "substrate_atoms": 60, "positions_from_the_learned_potential_A": [[-2.23, 3.11, 7.31], [-4.47, 1.5, 7.29], [-2.23, 6.23, 7.02], [-4.47, 6.32, 9.38], [-2.24, 4.74, 9.45], [-4.47, 3.17, 9.41], [-2.24, 3.16, 11.65], [-4.47, 1.58, 11.65], [-2.24, 0.0, 11.65], [-4.47, 0.0, 13.89], [-2.24, 4.75, 13.89], [-4.47, 3.16, 13.89], [-2.24, 3.16, 16.13], [-4.47, 1.58, 16.13], [-2.24, 0.0, 16.13], [-4.47, 0.0, 18.36], [-2.24, 4.75, 18.36], [-4.47, 3.16, 18.36], [-2.24, 3.16, 20.6], [-4.47, 1.58, 20.6], [-2.24, 0.0, 20.6], [-4.47, 6.32, 22.82], [-2.24, 4.75, 22.85], [-4.47, 3.17, 22.81], [-2.24, 3.16, 25.09], [-4.47, 1.58, 25.0], [-2.24, 6.3, 25.11], [-4.44, 0.07, 27.22], [-2.22, 4.62, 27.39], [-4.58, 3.09, 27.28], [-6.71, 3.11, 7.31], [-8.94, 1.5, 7.29], [-6.7, 6.23, 7.02], [-8.95, 6.32, 9.38], [-6.71, 4.74, 9.45], [-8.95, 3.17, 9.41], [-6.71, 3.16, 11.65], [0.0, 1.58, 11.65], [-6.71, 0.0, 11.65], [-8.95, 0.0, 13.89], [-6.71, 4.75, 13.89], [0.0, 3.16, 13.89], [-6.71, 3.16, 16.13], [0.0, 1.58, 16.13], [-6.71, 0.0, 16.13], [0.0, 0.0, 18.36], [-6.71, 4.75, 18.36], [-8.95, 3.16, 18.36], [-6.71, 3.16, 20.6], [-8.95, 1.58, 20.6], [-6.71, 0.0, 20.6], [-8.95, 6.31, 22.81], [-6.71, 4.75, 22.83], [-0.0, 3.16, 22.82], [-6.7, 3.18, 25.04], [-0.01, 1.53, 25.0], [-6.72, 0.0, 25.08], [-0.09, 6.28, 27.29], [-6.66, 4.92, 27.41], [-8.8, 3.14, 27.16], [-0.99, 2.57, 40.66], [-1.77, 4.63, 40.97], [-0.21, 0.51, 40.98], [-0.99, 5.73, 39.05], [-7.71, 5.72, 39.0], [-0.24, 3.63, 39.0], [-1.0, 2.57, 37.15], [-1.73, 4.7, 37.17], [-0.27, 0.45, 37.17], [-1.0, 5.74, 35.33], [-7.71, 5.74, 35.33], [-0.26, 3.63, 35.33], [-1.0, 2.57, 33.5], [-1.73, 4.7, 33.45], [-0.26, 0.46, 33.46], [-1.01, 5.75, 31.56], [-7.73, 5.82, 31.57], [-0.27, 3.67, 31.63], [-1.04, 2.66, 29.81], [-1.85, 4.66, 29.88], [-0.18, 0.47, 29.46], [-3.97, 4.68, 40.66], [-4.76, 0.41, 40.97], [-3.19, 2.62, 40.98], [-3.98, 1.51, 39.05], [-1.75, 1.51, 39.0], [-3.22, 5.74, 39.0], [-3.98, 4.68, 37.15], [-4.72, 0.48, 37.17], [-3.25, 2.56, 37.17], [-3.99, 1.52, 35.33], [-1.75, 1.52, 35.33], [-3.24, 5.74, 35.33], [-3.98, 4.68, 33.52], [-4.73, 0.46, 33.5], [-3.24, 2.56, 33.48], [-3.96, 1.48, 31.65], [-1.7, 1.5, 31.61], [-3.25, 5.72, 31.63], [-4.05, 4.56, 29.89], [-4.64, 0.36, 29.47], [-3.16, 2.6, 30.05], [-6.96, 0.46, 40.66], [-7.74, 2.52, 40.97], [-6.18, 4.72, 40.98], [-6.96, 3.62, 39.05], [-4.73, 3.62, 39.0], [-6.21, 1.52, 39.0], [-6.97, 0.46, 37.15], [-7.7, 2.59, 37.17], [-6.23, 4.67, 37.17], [-6.97, 3.63, 35.33], [-4.73, 3.63, 35.33], [-6.22, 1.52, 35.33], [-6.97, 0.47, 33.5], [-7.72, 2.58, 33.48], [-6.22, 4.7, 33.49], [-6.98, 3.66, 31.64], [-4.74, 3.57, 31.72], [-6.16, 1.51, 31.63], [-6.88, 0.55, 29.78], [-7.85, 2.42, 30.15], [-6.13, 4.9, 30.14]], "relaxed_positions_A": [[-2.23, 3.11, 7.31], [-4.47, 1.5, 7.29], [-2.23, 6.23, 7.02], [-4.47, 6.32, 9.38], [-2.24, 4.74, 9.45], [-4.47, 3.17, 9.41], [-2.24, 3.16, 11.65], [-4.47, 1.58, 11.65], [-2.24, 0.0, 11.65], [-4.47, 0.0, 13.89], [-2.24, 4.75, 13.89], [-4.47, 3.16, 13.89], [-2.24, 3.16, 16.13], [-4.47, 1.58, 16.13], [-2.24, 0.0, 16.13], [-4.47, 0.0, 18.36], [-2.24, 4.75, 18.36], [-4.47, 3.16, 18.36], [-2.24, 3.16, 20.6], [-4.47, 1.58, 20.6], [-2.24, 0.0, 20.6], [-4.48, 6.32, 22.84], [-2.24, 4.75, 22.85], [-4.48, 3.18, 22.82], [-2.25, 3.18, 25.1], [-4.48, 1.58, 25.0], [-2.25, 6.32, 25.1], [-4.43, 0.16, 27.32], [-2.26, 4.71, 27.35], [-4.61, 3.17, 27.24], [-6.71, 3.11, 7.31], [-8.94, 1.5, 7.29], [-6.7, 6.23, 7.02], [-8.95, 6.32, 9.38], [-6.71, 4.74, 9.45], [-8.95, 3.17, 9.41], [-6.71, 3.16, 11.65], [0.0, 1.58, 11.65], [-6.71, 0.0, 11.65], [-8.95, 0.0, 13.89], [-6.71, 4.75, 13.89], [0.0, 3.16, 13.89], [-6.71, 3.16, 16.13], [0.0, 1.58, 16.13], [-6.71, 0.0, 16.13], [0.0, 0.0, 18.36], [-6.71, 4.75, 18.36], [-8.95, 3.16, 18.36], [-6.71, 3.16, 20.6], [-8.95, 1.58, 20.6], [-6.71, 0.0, 20.6], [-8.95, 6.31, 22.83], [-6.72, 4.76, 22.84], [-0.01, 3.17, 22.82], [-6.72, 3.2, 25.06], [-0.02, 1.54, 25.0], [-6.73, 0.03, 25.12], [-0.1, 6.33, 27.34], [-6.7, 4.99, 27.43], [-8.84, 3.18, 27.16], [-0.96, 2.54, 40.61], [-1.75, 4.6, 40.92], [-0.18, 0.48, 40.92], [-0.97, 5.71, 39.0], [-7.69, 5.7, 38.95], [-0.22, 3.61, 38.95], [-0.97, 2.54, 37.1], [-1.71, 4.67, 37.11], [-0.24, 0.42, 37.11], [-0.98, 5.71, 35.27], [-7.69, 5.71, 35.27], [-0.23, 3.6, 35.27], [-0.97, 2.53, 33.46], [-1.72, 4.67, 33.41], [-0.23, 0.43, 33.44], [-1.0, 5.74, 31.59], [-7.72, 5.75, 31.56], [-0.24, 3.63, 31.61], [-1.01, 2.62, 29.84], [-1.83, 4.57, 29.98], [-0.19, 0.45, 29.49], [-3.95, 4.65, 40.61], [-4.73, 0.39, 40.92], [-3.17, 2.59, 40.92], [-3.95, 1.49, 39.0], [-1.72, 1.48, 38.95], [-3.2, 5.72, 38.95], [-3.96, 4.65, 37.1], [-4.69, 0.46, 37.11], [-3.22, 2.53, 37.11], [-3.96, 1.49, 35.27], [-1.72, 1.49, 35.27], [-3.21, 5.71, 35.27], [-3.95, 4.66, 33.48], [-4.71, 0.43, 33.47], [-3.21, 2.54, 33.44], [-3.94, 1.46, 31.65], [-1.71, 1.48, 31.59], [-3.23, 5.7, 31.59], [-4.04, 4.53, 29.87], [-4.65, 0.36, 29.53], [-3.16, 2.56, 30.02], [-6.93, 0.43, 40.61], [-7.71, 2.49, 40.92], [-6.15, 4.7, 40.92], [-6.93, 3.6, 39.0], [-4.7, 3.59, 38.95], [-6.18, 1.5, 38.95], [-6.94, 0.43, 37.1], [-7.67, 2.56, 37.11], [-6.2, 4.64, 37.11], [-6.94, 3.6, 35.27], [-4.7, 3.6, 35.27], [-6.2, 1.49, 35.27], [-6.94, 0.44, 33.46], [-7.7, 2.54, 33.47], [-6.19, 4.67, 33.48], [-6.97, 3.63, 31.67], [-4.72, 3.54, 31.68], [-6.15, 1.5, 31.62], [-6.9, 0.52, 29.83], [-7.75, 2.49, 30.03], [-6.15, 4.81, 30.08]], "largest_force_eV_per_A": 0.039}, "notes_on_the_results": {"warnings": ["The Fermi level has reached r²SCAN's own valence band, whose carriers hold it back, so the barriers are less sure. The edges are read just behind the relaxed atoms.", "A negative barrier's size isn't reliable, since the edges were corrected after the charge had settled, and the k-mesh misses the band's extremum. It means that there is little or no barrier, and that the other is about the gap."]}, "run_times": ["structure search with the learned potential PET-MAD and D3 (123 atoms): 168 s on 16 vCPUs (Intel Xeon).", "r²SCAN+rVV10 potentials and edges of a bulk crystal in our DFT code (3 atoms): 10 s on 16 vCPUs (Intel Xeon).", "HSE06 band edges of a bulk crystal in our DFT code (3 atoms): 9 s on 16 vCPUs (AMD EPYC).", "r²SCAN+rVV10 relaxation of a slab in our DFT code, 3 runs (60 to 123 atoms): 139 to 446 s each on 16 vCPUs (AMD EPYC, Intel Xeon).", "r²SCAN+rVV10 single point of a slab in our DFT code, 3 runs (60 to 123 atoms): 67 to 343 s each on 16 vCPUs (Intel Xeon)."]}